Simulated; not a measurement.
{"series": "Reactions with TiCl4 in the gas: exchange of ligands, by its Ti–Cl, at a precursor's acac", "what_changes": "the precursor, which may be a fragment of one or the product of its earlier exchanges, and may never have been made", "about": "These values are gathered from the members' own records, and the series may have further members that aren't given here. A pair of members is compared in the methods that have both. The methods disagree on it if two put it in opposite orders, each by more than any stated margin, and it's otherwise too close to tell if one is within that margin. Signs are counted likewise. A percentage is null where the mean size is within the margin. Agreement between methods doesn't show that they're right.", "quantities": [{"quantity": "the reaction's enthalpy at 298 K, in kJ/mol", "methods_and_checks": ["Single points in def2-TZVPD in PySCF, on ωB97X-D3(BJ) structures (or in a few cases ωB97X-V's) that the learned potential OrbMol-v2 proposed, with harmonic thermal terms. Each is one reaction of free molecules in the gas, which was listed by rule, and the pair may react faster in another way. Against measurements on small molecules, ωB97M-V missed three of our five marks. Its reaction enthalpies are off by 7 kJ/mol on average (8%) in 27 cases with no transition metal, which passed, and by 20 (24%) in 14 with one, which missed. Its 16 rates of abstraction are off threefold on average, which passed. Its 12 other rates are off twentyfold, and their changes between like cases by 106%, which missed. The worst are its only two of transition metals: Ti(NMe2)4 with NH3 is ten million times too slow, for no known reason, and Fe(CO)4 with H2, which changes spin, 20,000 times too fast. Its 20 activation energies are off by 7 kJ/mol (42%), which missed. In that order CCSD(T), which lacks that Ti case, is off by 6%, 16%, elevenfold, eightfold and 21%. Four more cases have no calculated rate. Nearly all the rates are of silanes and germanes, and none is of Mo, W, Ru, Rh or Ir, nor of an exchange between centres, a silylation, an addition to an oxo or a transfer of O."], "members": [{"member": "Co(acac)2 + TiCl4 → Co(acac)Cl + Ti(acac)Cl3 (acac is acetylacetonate, C5H7O2) (Co(acac)2 as a quartet) (Co(acac)Cl as a quartet)", "ωB97M-V": 5.7, "PW6B95-D3(BJ)": 6.9, "PBE0-D3(BJ)": 8.3, "r²SCAN-D4": 6.8}, {"member": "Cu(acac)2 + TiCl4 → Cu(acac)Cl + Ti(acac)Cl3 (acac is acetylacetonate, C5H7O2)", "ωB97M-V": -10.7, "PW6B95-D3(BJ)": -13.3, "PBE0-D3(BJ)": -12.7, "r²SCAN-D4": -11.2}, {"member": "Ir(acac)(CO)2 + TiCl4 → IrCl(CO)2 + Ti(acac)Cl3 (acac is acetylacetonate, C5H7O2)", "ωB97M-V": 58.2, "PW6B95-D3(BJ)": 53.3, "PBE0-D3(BJ)": 54.7, "r²SCAN-D4": 56.0}, {"member": "Ir(acac)(cod) + TiCl4 → Ir(cod)Cl + Ti(acac)Cl3 (acac is acetylacetonate, C5H7O2) (cod is 1,5-cyclooctadiene, C8H12)", "note": "Its own record has doubts.", "ωB97M-V": 41.2, "PW6B95-D3(BJ)": 32.0, "PBE0-D3(BJ)": 34.6, "r²SCAN-D4": 39.9}, {"member": "Ni(acac)2 + TiCl4 → Ni(acac)Cl + Ti(acac)Cl3 (acac is acetylacetonate, C5H7O2) (Ni(acac)2 as a triplet) (Ni(acac)Cl as a triplet)", "note": "Its own record has doubts.", "ωB97M-V": -1.1, "PW6B95-D3(BJ)": -2.4, "PBE0-D3(BJ)": -0.4, "r²SCAN-D4": 2.0}, {"member": "Pt(acac)2 + TiCl4 → Pt(acac)Cl + Ti(acac)Cl3 (acac is acetylacetonate, C5H7O2)", "note": "Its own record has doubts.", "ωB97M-V": 76.9, "PW6B95-D3(BJ)": 80.6, "PBE0-D3(BJ)": 86.3, "r²SCAN-D4": 103.6}, {"member": "Rh(acac)(cod) + TiCl4 → Rh(cod)Cl + Ti(acac)Cl3 (acac is acetylacetonate, C5H7O2) (cod is 1,5-cyclooctadiene, C8H12)", "ωB97M-V": 23.4, "PW6B95-D3(BJ)": 15.6, "PBE0-D3(BJ)": 17.3, "r²SCAN-D4": 25.9}], "agreement": {"margin": 4.0, "all methods": {"on_each_member's_sign": {"agree": 6, "disagree": 0, "too_close_to_tell": 1}, "on_each_pair's_order": {"agree": 21, "disagree": 0}}, "PW6B95-D3(BJ) against ωB97M-V": {"on_each_member's_sign": {"agree": 6, "disagree": 0, "too_close_to_tell": 1}, "on_each_pair's_order": {"agree": 21, "disagree": 0}, "mean_difference": -2.99, "mean_absolute_difference_as_percent_of_the_mean_size": 14.1, "mean_absolute_difference_in_changes_between_members_as_percent_of_their_mean_size": 14.5}, "PBE0-D3(BJ) against ωB97M-V": {"on_each_member's_sign": {"agree": 6, "disagree": 0, "too_close_to_tell": 1}, "on_each_pair's_order": {"agree": 21, "disagree": 0}, "mean_difference": -0.786, "mean_absolute_difference_as_percent_of_the_mean_size": 14.2, "mean_absolute_difference_in_changes_between_members_as_percent_of_their_mean_size": 16.7}, "r²SCAN-D4 against ωB97M-V": {"on_each_member's_sign": {"agree": 6, "disagree": 0, "too_close_to_tell": 1}, "on_each_pair's_order": {"agree": 21, "disagree": 0}, "mean_difference": 4.2, "mean_absolute_difference_as_percent_of_the_mean_size": 17.2, "mean_absolute_difference_in_changes_between_members_as_percent_of_their_mean_size": 23.6}}}, {"quantity": "the enthalpy of the fastest path's highest saddle over the free reactants at 298 K, in kJ/mol", "methods_and_checks": ["Single points in def2-TZVPD in PySCF, on ωB97X-D3(BJ) structures (or in a few cases ωB97X-V's) that the learned potential OrbMol-v2 proposed, with harmonic thermal terms. Each is one reaction of free molecules in the gas, which was listed by rule, and the pair may react faster in another way. Against measurements on small molecules, ωB97M-V missed three of our five marks. Its reaction enthalpies are off by 7 kJ/mol on average (8%) in 27 cases with no transition metal, which passed, and by 20 (24%) in 14 with one, which missed. Its 16 rates of abstraction are off threefold on average, which passed. Its 12 other rates are off twentyfold, and their changes between like cases by 106%, which missed. The worst are its only two of transition metals: Ti(NMe2)4 with NH3 is ten million times too slow, for no known reason, and Fe(CO)4 with H2, which changes spin, 20,000 times too fast. Its 20 activation energies are off by 7 kJ/mol (42%), which missed. In that order CCSD(T), which lacks that Ti case, is off by 6%, 16%, elevenfold, eightfold and 21%. Four more cases have no calculated rate. Nearly all the rates are of silanes and germanes, and none is of Mo, W, Ru, Rh or Ir, nor of an exchange between centres, a silylation, an addition to an oxo or a transfer of O."], "members": [{"member": "Ir(acac)(CO)2 + TiCl4 → IrCl(CO)2 + Ti(acac)Cl3 (acac is acetylacetonate, C5H7O2)", "ωB97M-V": 15.0, "PW6B95-D3(BJ)": 18.2, "PBE0-D3(BJ)": 21.4, "r²SCAN-D4": 23.5}, {"member": "Ir(acac)(cod) + TiCl4 → Ir(cod)Cl + Ti(acac)Cl3 (acac is acetylacetonate, C5H7O2) (cod is 1,5-cyclooctadiene, C8H12)", "note": "Its own record has doubts.", "ωB97M-V": -3.3, "PW6B95-D3(BJ)": -13.4, "PBE0-D3(BJ)": -0.8, "r²SCAN-D4": 4.3}], "agreement": {"margin": 4.0, "all methods": {"on_each_member's_sign": {"agree": 1, "disagree": 1}, "on_each_pair's_order": {"agree": 1, "disagree": 0}}, "PW6B95-D3(BJ) against ωB97M-V": {"on_each_member's_sign": {"agree": 1, "disagree": 0, "too_close_to_tell": 1}, "on_each_pair's_order": {"agree": 1, "disagree": 0}, "mean_difference": -3.45, "mean_absolute_difference_as_percent_of_the_mean_size": 72.7, "mean_absolute_difference_in_changes_between_members_as_percent_of_their_mean_size": 72.7}, "PBE0-D3(BJ) against ωB97M-V": {"on_each_member's_sign": {"agree": 1, "disagree": 0, "too_close_to_tell": 1}, "on_each_pair's_order": {"agree": 1, "disagree": 0}, "mean_difference": 4.45, "mean_absolute_difference_as_percent_of_the_mean_size": 48.6, "mean_absolute_difference_in_changes_between_members_as_percent_of_their_mean_size": 21.3}, "r²SCAN-D4 against ωB97M-V": {"on_each_member's_sign": {"agree": 1, "disagree": 0, "too_close_to_tell": 1}, "on_each_pair's_order": {"agree": 1, "disagree": 0}, "mean_difference": 8.05, "mean_absolute_difference_as_percent_of_the_mean_size": 88.0, "mean_absolute_difference_in_changes_between_members_as_percent_of_their_mean_size": 4.9}}}]}